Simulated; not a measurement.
{"series": "Reactions of TiCpCl3 in the gas: insertion at Ti–Cl", "what_changes": "the other molecule", "about": "These values are gathered from the members' own records, and the series may have further members that aren't given here. A pair of members is compared in the methods that have both. The methods disagree on it if two put it in opposite orders, each by more than any stated margin, and it's otherwise too close to tell if one is within that margin. Signs are counted likewise. A percentage is null where the mean size is within the margin. Agreement between methods doesn't show that they're right.", "quantities": [{"quantity": "the reaction's enthalpy at 298 K, in kJ/mol", "methods_and_checks": ["Single points in def2-TZVPD in PySCF, on ωB97X-D3(BJ) structures (or in a few cases ωB97X-V's) that the learned potential OrbMol-v2 proposed, with harmonic thermal terms. Each is one reaction of free molecules in the gas, which was listed by rule, and the pair may react faster in another way. Against measurements on small molecules, ωB97M-V missed three of our five marks. Its reaction enthalpies are off by 7 kJ/mol on average (8%) in 27 cases with no transition metal, which passed, and by 20 (24%) in 14 with one, which missed. Its 16 rates of abstraction are off threefold on average, which passed. Its 12 other rates are off twentyfold, and their changes between like cases by 106%, which missed. The worst are its only two of transition metals: Ti(NMe2)4 with NH3 is ten million times too slow, for no known reason, and Fe(CO)4 with H2, which changes spin, 20,000 times too fast. Its 20 activation energies are off by 7 kJ/mol (42%), which missed. In that order CCSD(T), which lacks that Ti case, is off by 6%, 16%, elevenfold, eightfold and 21%. Four more cases have no calculated rate. Nearly all the rates are of silanes and germanes, and none is of Mo, W, Ru, Rh or Ir, nor of an exchange between centres, a silylation, an addition to an oxo or a transfer of O."], "members": [{"member": "TiCpCl3 + SiCl2 → Ti(SiCl3)CpCl2 (Cp is cyclopentadienyl, C5H5)", "note": "Its own record has doubts.", "ωB97M-V": -118.0, "PW6B95-D3(BJ)": -118.1, "PBE0-D3(BJ)": -130.8, "r²SCAN-D4": -118.2}, {"member": "TiCpCl3 + SiF2 → Ti(SiClF2)CpCl2 (Cp is cyclopentadienyl, C5H5)", "note": "Its own record has doubts.", "ωB97M-V": -105.7, "PW6B95-D3(BJ)": -107.5, "PBE0-D3(BJ)": -119.9, "r²SCAN-D4": -115.0}, {"member": "TiCpCl3 + SiH2 → Ti(SiH2Cl)CpCl2 (Cp is cyclopentadienyl, C5H5)", "note": "Its own record has doubts.", "ωB97M-V": -193.0, "PW6B95-D3(BJ)": -196.1, "PBE0-D3(BJ)": -205.7, "r²SCAN-D4": -196.2}], "agreement": {"margin": 4.0, "all methods": {"on_each_member's_sign": {"agree": 3, "disagree": 0}, "on_each_pair's_order": {"agree": 2, "disagree": 0, "too_close_to_tell": 1}}, "PW6B95-D3(BJ) against ωB97M-V": {"on_each_member's_sign": {"agree": 3, "disagree": 0}, "on_each_pair's_order": {"agree": 3, "disagree": 0}, "mean_difference": -1.67, "mean_absolute_difference_as_percent_of_the_mean_size": 1.2, "mean_absolute_difference_in_changes_between_members_as_percent_of_their_mean_size": 3.4}, "PBE0-D3(BJ) against ωB97M-V": {"on_each_member's_sign": {"agree": 3, "disagree": 0}, "on_each_pair's_order": {"agree": 3, "disagree": 0}, "mean_difference": -13.2, "mean_absolute_difference_as_percent_of_the_mean_size": 9.5, "mean_absolute_difference_in_changes_between_members_as_percent_of_their_mean_size": 1.7}, "r²SCAN-D4 against ωB97M-V": {"on_each_member's_sign": {"agree": 3, "disagree": 0}, "on_each_pair's_order": {"agree": 2, "disagree": 0, "too_close_to_tell": 1}, "mean_difference": -4.23, "mean_absolute_difference_as_percent_of_the_mean_size": 3.0, "mean_absolute_difference_in_changes_between_members_as_percent_of_their_mean_size": 10.4}}}, {"quantity": "the enthalpy of the fastest path's highest saddle over the free reactants at 298 K, in kJ/mol", "methods_and_checks": ["Single points in def2-TZVPD in PySCF, on ωB97X-D3(BJ) structures (or in a few cases ωB97X-V's) that the learned potential OrbMol-v2 proposed, with harmonic thermal terms. Each is one reaction of free molecules in the gas, which was listed by rule, and the pair may react faster in another way. Against measurements on small molecules, ωB97M-V missed three of our five marks. Its reaction enthalpies are off by 7 kJ/mol on average (8%) in 27 cases with no transition metal, which passed, and by 20 (24%) in 14 with one, which missed. Its 16 rates of abstraction are off threefold on average, which passed. Its 12 other rates are off twentyfold, and their changes between like cases by 106%, which missed. The worst are its only two of transition metals: Ti(NMe2)4 with NH3 is ten million times too slow, for no known reason, and Fe(CO)4 with H2, which changes spin, 20,000 times too fast. Its 20 activation energies are off by 7 kJ/mol (42%), which missed. In that order CCSD(T), which lacks that Ti case, is off by 6%, 16%, elevenfold, eightfold and 21%. Four more cases have no calculated rate. Nearly all the rates are of silanes and germanes, and none is of Mo, W, Ru, Rh or Ir, nor of an exchange between centres, a silylation, an addition to an oxo or a transfer of O."], "members": [{"member": "TiCpCl3 + SiCl2 → Ti(SiCl3)CpCl2 (Cp is cyclopentadienyl, C5H5)", "note": "Its own record has doubts.", "ωB97M-V": -12.7, "PW6B95-D3(BJ)": -21.9, "PBE0-D3(BJ)": -24.5, "r²SCAN-D4": -17.4}, {"member": "TiCpCl3 + SiF2 → Ti(SiClF2)CpCl2 (Cp is cyclopentadienyl, C5H5)", "note": "Its own record has doubts.", "ωB97M-V": 2.7, "PW6B95-D3(BJ)": -8.7, "PBE0-D3(BJ)": -9.8, "r²SCAN-D4": -7.6}], "agreement": {"margin": 4.0, "all methods": {"on_each_member's_sign": {"agree": 1, "disagree": 0, "too_close_to_tell": 1}, "on_each_pair's_order": {"agree": 1, "disagree": 0}}, "PW6B95-D3(BJ) against ωB97M-V": {"on_each_member's_sign": {"agree": 1, "disagree": 0, "too_close_to_tell": 1}, "on_each_pair's_order": {"agree": 1, "disagree": 0}, "mean_difference": -10.3, "mean_absolute_difference_as_percent_of_the_mean_size": 133.8, "mean_absolute_difference_in_changes_between_members_as_percent_of_their_mean_size": 14.3}, "PBE0-D3(BJ) against ωB97M-V": {"on_each_member's_sign": {"agree": 1, "disagree": 0, "too_close_to_tell": 1}, "on_each_pair's_order": {"agree": 1, "disagree": 0}, "mean_difference": -12.2, "mean_absolute_difference_as_percent_of_the_mean_size": 157.8, "mean_absolute_difference_in_changes_between_members_as_percent_of_their_mean_size": 4.5}, "r²SCAN-D4 against ωB97M-V": {"on_each_member's_sign": {"agree": 1, "disagree": 0, "too_close_to_tell": 1}, "on_each_pair's_order": {"agree": 1, "disagree": 0}, "mean_difference": -7.5, "mean_absolute_difference_as_percent_of_the_mean_size": 97.4, "mean_absolute_difference_in_changes_between_members_as_percent_of_their_mean_size": 36.4}}}]}